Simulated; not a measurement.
{"title": "Ordered monolayers of R–COOH (R = phenyl) on bare hexagonal La₂O₃(0001)", "method": "Plane-wave PAW DFT in VASP 6.6.1, at 0 K with no vibrations. rev-vdW-DF2 relaxed the structures, and r²SCAN+rVV10, optB88-vdW and BEEF-vdW are single points on those. The three vdW-DFs use VASP's recommended PAW datasets at 500 eV, and r²SCAN+rVV10 harder ones at 600 eV. The single points have real-space projectors, a dipole correction and on a metal a finer mesh of k-points than the relaxations. Smearing is Gaussian, of 0.15 eV on a metal and otherwise 0.03, and energies are extrapolated to none. At each density, rigid molecules with extended chains were packed from random starts, the learned potential PET-MAD-S with D3 relaxed and varied the best of those, and DFT relaxed the lowest few. The free molecule is the lowest of up to four conformers, with its chain extended. A second search on the potential began from the lowest arrangements of the heads and their protons that it had found with ethyl tails.", "known_errors": "This kind of calculation missed our marks against measured monolayers, each of which was compared at its measured density, or else at the one with the lowest energy per molecule. For 33 layers the change of work function was off by 0.5 to 0.6 eV (69 to 87%, by the functional), mostly too negative, which is about as poor as guessing one value. Only 8 of those were measured from a clean face, and there rev-vdW-DF2 was off by 0.4 eV (56%). The tilts of 22 were off by 23° (109%), mostly too large. The thicknesses of 13 were off by 18%, and the densities of 18 by 19%, both mostly too small. The energies are unchecked. A second, harder search of 55 random layers found a packing over 0.1 eV lower for 3 of them, by up to 0.3 eV (16%). It moved their changes of work function, which depend strongly on the packing, by about 0.14 eV (12%) on average, and by up to 1.6 eV. Finer k-points moved 16 layers' energies by at most 0.02 eV (0.3% on average). The layer is a perfect crystal with at most three molecules in its cell, on a flat face. So small a cell can space the heads unevenly, which overstates a layer's crowding. A real layer has disordered chains, domains and pinholes, and may rebuild the face, as thiolates do on Cu, Ag and Au by binding adatoms. The search started from the stated form of the head, with acidic protons free to move, so another form may be lower. No barrier to forming the layer, or to its falling apart, was calculated. The energies leave out the entropy that a gas loses on binding, and any solvent, so they don't by themselves say which density forms. ", "face": {"name": "bare hexagonal La₂O₃(0001)", "made": "The slab was cut from the bulk crystal, with 2 layers of five planes, of which the lowest is held. Its back is bare and relaxed. It keeps the lattice constants of r²SCAN+rVV10, and was relaxed again in each layer's own cell."}, "molecule": {"formula": "C₇H₆O₂", "smiles": "OC(=O)c1ccccc1", "R": "phenyl"}, "equation": "R–COOH → RCOO* + H*", "notation": "* marks what is on the face, and a negative energy is downhill from the clean face and the gas. The H* is on one of the face's anions. A tilt is from the face's normal, and the thickness runs from the clean face's highest atom to each molecule's highest, both other than H, and is averaged over the cell's molecules. The change of work function is that of the vacuum level over the face, against that under the slab. It leaves out band bending.", "layers": [{"molecules_per_nm²": 4.99, "area_per_molecule_Å²": 20.0, "molecules_in_the_cell": 2, "k_points": "3×3", "energy_of_the_equation_per_molecule_eV": {"rev-vdW-DF2": -2.19, "r²SCAN+rVV10": -2.48, "BEEF-vdW": -1.65}, "energy_per_area_in_rev-vdW-DF2_eV_per_nm²": -10.9, "change_of_work_function_eV": {"rev-vdW-DF2": -0.88, "r²SCAN+rVV10": -0.8, "BEEF-vdW": -0.77}, "tilt_of_each_tail_degrees": [12, 38], "thickness_Å": 6.1, "each_molecule's_bonds_to_the_face_Å": ["O–La 2.55, O–La 2.71, O–La 2.77, O–La 3.06", "O–La 2.47, O–La 2.64, O–La 2.67, O–La 2.81"], "packings_relaxed_with_the_potential": 379, "DFT's_other_packings_above_it_eV_per_molecule": [0.07, 0.13], "notes_on_the_results": {"doubts": ["optB88-vdW gave no energy, since one of its runs didn't converge or stopped.", "One of the face's O has moved by 1.1 Å under the layer, and the values include that change of the face."]}}, {"molecules_per_nm²": 3.74, "area_per_molecule_Å²": 26.7, "molecules_in_the_cell": 2, "k_points": "2×3", "energy_of_the_equation_per_molecule_eV": {"rev-vdW-DF2": -2.16, "r²SCAN+rVV10": -2.44, "optB88-vdW": -2.4, "BEEF-vdW": -1.84}, "energy_per_area_in_rev-vdW-DF2_eV_per_nm²": -8.1, "change_of_work_function_eV": {"rev-vdW-DF2": -1.27, "r²SCAN+rVV10": -1.24, "optB88-vdW": -1.27, "BEEF-vdW": -1.16}, "tilt_of_each_tail_degrees": [29, 29], "thickness_Å": 5.7, "each_molecule's_bonds_to_the_face_Å": ["O–La 2.65, O–La 2.70, O–La 2.74", "O–La 2.65, O–La 2.70, O–La 2.74"], "packings_relaxed_with_the_potential": 379, "DFT's_other_packings_above_it_eV_per_molecule": [0.0, 0.04], "notes_on_the_results": {"doubts": ["One of the face's O has moved by 1.1 Å under the layer, and the values include that change of the face."]}}, {"molecules_per_nm²": 2.99, "area_per_molecule_Å²": 33.4, "molecules_in_the_cell": 2, "k_points": "2×3", "energy_of_the_equation_per_molecule_eV": {"rev-vdW-DF2": -2.18, "r²SCAN+rVV10": -2.46, "optB88-vdW": -2.43, "BEEF-vdW": -1.9}, "energy_per_area_in_rev-vdW-DF2_eV_per_nm²": -6.5, "change_of_work_function_eV": {"rev-vdW-DF2": -0.98, "r²SCAN+rVV10": -0.95, "optB88-vdW": -0.98, "BEEF-vdW": -0.89}, "tilt_of_each_tail_degrees": [60, 30], "thickness_Å": 5.0, "each_molecule's_bonds_to_the_face_Å": ["O–La 2.57, O–La 2.70, O–La 2.93, O–La 2.97", "O–La 2.67, O–La 2.69, O–La 2.89, O–La 2.93"], "packings_relaxed_with_the_potential": 386, "DFT's_other_packings_above_it_eV_per_molecule": [0.05, 0.08], "notes_on_the_results": {"doubts": ["One of the face's O has moved by 1.1 Å under the layer, and the values include that change of the face."]}}], "between_the_densities": {"molecules_per_nm²_with_the_lowest_energy_per_molecule": {"rev-vdW-DF2": 4.99, "r²SCAN+rVV10": 4.99, "BEEF-vdW": 2.99}, "one_density_is_within_0.05_eV_of_the_lowest_in_every_method": true, "energy_of_each_added_molecule_eV": {"from 2.99 to 3.74 per nm²": {"rev-vdW-DF2": -2.0, "r²SCAN+rVV10": -2.3, "BEEF-vdW": -1.6}, "from 3.74 to 4.99 per nm²": {"rev-vdW-DF2": -2.3, "r²SCAN+rVV10": -2.6, "BEEF-vdW": -1.1}}, "note": "An added molecule's energy is a small difference between two layers, which magnifies their errors several times."}, "structure_of_one_layer": {"molecules_per_nm²": 4.99, "cell_Å": [[-5.893, -3.402, 0.0], [0.0, -6.805, 0.0], [0.0, 0.0, 36.0]], "atoms_Å": ["O -1.97 -5.67 1.00 held", "La -3.93 -4.54 1.60 held", "O -3.93 -6.80 3.11 held", "La -1.97 -5.67 4.59 held", "O -3.93 -4.54 5.24 held", "O -1.94 -5.72 7.05", "La -3.98 -4.54 7.71", "O -3.97 -6.44 9.39", "La -1.88 -5.82 10.71", "O -3.51 -4.27 11.61", "O -0.00 -2.27 1.00 held", "La -1.97 -1.14 1.60 held", "O -1.97 -3.40 3.11 held", "La -0.00 -2.27 4.59 held", "O -1.97 -1.14 5.24 held", "O -0.06 -2.28 7.05", "La -1.96 -1.13 7.72", "O -2.08 -3.77 9.01", "La 0.26 -2.07 11.06", "O -1.87 -1.46 10.27", "O -3.93 -2.27 1.00 held", "La -0.00 -4.54 1.60 held", "O -0.00 -6.80 3.11 held", "La -3.93 -2.27 4.59 held", "O -0.00 -4.54 5.24 held", "O -3.90 -2.21 7.04", "La -0.00 -4.55 7.71", "O 0.31 0.16 9.30", "La -4.11 -2.00 10.87", "O -0.19 -4.25 11.05", "O -3.42 -6.83 12.69", "C -3.38 -7.75 13.61", "O -3.38 -8.98 13.30", "C -3.38 -7.38 15.05", "C -3.21 -8.40 16.00", "C -3.23 -8.10 17.36", "C -3.43 -6.79 17.79", "C -3.60 -5.77 16.84", "C -3.56 -6.06 15.48", "H -3.09 -9.42 15.65", "H -3.11 -8.91 18.10", "H -3.46 -6.55 18.85", "H -3.74 -4.74 17.18", "H -3.69 -5.27 14.74", "O -6.14 -3.24 12.37", "C -6.10 -3.79 13.56", "O -5.94 -5.04 13.67", "C -6.23 -2.89 14.73", "C -6.13 -3.40 16.03", "C -6.26 -2.56 17.12", "C -6.48 -1.19 16.93", "C -6.57 -0.67 15.64", "C -6.44 -1.52 14.54", "H -5.97 -4.47 16.16", "H -6.19 -2.96 18.13", "H -6.58 -0.52 17.79", "H -6.71 0.39 15.46", "H -6.49 -1.11 13.52", "H -1.91 -3.03 9.66", "H -3.38 -4.12 12.57"]}, "run_times": ["rev-vdW-DF2 relaxation of a molecule in VASP, with the learned potential PET-MAD-S choosing the steps (15 atoms): 346 s on 32 vCPUs (AMD EPYC).", "single points of a molecule in VASP, in rev-vdW-DF2, optB88-vdW, BEEF-vdW (15 atoms): 244 s on 32 vCPUs (AMD EPYC).", "single points of a molecule in VASP, in r²SCAN+rVV10 (15 atoms): 182 s on 32 vCPUs (AMD EPYC).", "search over packings with the learned potential PET-MAD-S and D3, 21 runs (52 to 80 atoms): 325 to 1,124 s each on 32 vCPUs (AMD EPYC, Intel Xeon).", "rev-vdW-DF2 relaxation in VASP, with the learned potential PET-MAD-S choosing the steps, 9 runs (60 to 80 atoms): 660 to 2,761 s each on 32 vCPUs (AMD EPYC, Intel Xeon).", "rev-vdW-DF2 relaxation in VASP, with the learned potential PET-MAD-S choosing the steps, 7 runs (30 to 50 atoms): 453 to 2,592 s each on 16 vCPUs (AMD EPYC, Intel Xeon).", "single points in VASP, in rev-vdW-DF2, optB88-vdW, BEEF-vdW, 3 runs (60 to 80 atoms): 643 to 1,886 s each on 32 vCPUs (AMD EPYC, Intel Xeon).", "single points in VASP, in r²SCAN+rVV10, 6 runs (30 to 80 atoms): 914 to 8,097 s each on 32 vCPUs (AMD EPYC, Intel Xeon).", "single points in VASP, in rev-vdW-DF2, with spin, 3 runs (60 to 80 atoms): 543 to 1,028 s each on 32 vCPUs (AMD EPYC, Intel Xeon).", "single points in VASP, in rev-vdW-DF2, optB88-vdW, BEEF-vdW, 3 runs (30 to 50 atoms): 2,128 to 2,767 s each on 16 vCPUs (AMD EPYC, Intel Xeon).", "single points in VASP, with no result as it stopped with an error: 5,039 s on 32 vCPUs (Intel Xeon)."]}